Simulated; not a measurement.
{"formula": "Fr2DyAgCl6", "space_group": "Fm-3m", "property": "Bader charges", "method": {"name": "r²SCAN+rVV10, with Bader's analysis of the density", "program": "our DFT code", "known_error": "In our tests on ten compounds of lanthanides with 4f in the core, our DFT code's charge on the lanthanide was 0.03 to 0.08 e higher than VASP's, and no other element's differed by more."}, "notes": ["A Bader charge is not an oxidation state: in a salt it's usually smaller, and in an alloy it also counts how the atoms share the space.", "Our own script averages the atoms' charges, and gives any maximum of the density on a bond between two like atoms of a non-metal or metalloid to those atoms.", "The values leave out spin–orbit coupling.", "The remaining notes are on the crystal's structure and ground state.", "Nearly all the compounds of Fr from which the hull is built are copies of like elements' compounds, so a missing competing phase is likelier than usual.", "Dy is calculated as trivalent, with its 4f electrons held in the core, so their moment and levels are left out. Its PAW file is pslibrary's, regenerated with an added f projector that was set by agreement with VASP.", "r²SCAN+rVV10 puts Cu's and Ag's filled d levels too high, so such a compound's gap is typically 1 to 2 eV too narrow, and can close.", "The ground state's values with spin–orbit coupling are our DFT code's without it, plus the changes that VASP finds in r²SCAN, since our DFT code can't add it with our PAW files that hold 4f electrons in the core."], "values": {"mean_charges_e": {"Fr": 0.89, "Ag": 0.65, "Dy": 2.1, "Cl": -0.76}, "mean_basin_volumes_Å3": {"Fr": 41.6, "Ag": 18.8, "Dy": 14.8, "Cl": 31.1}}, "structure": {"cell": {"a": 10.666}, "sites": [["Fr", "8c", 0.25, 0.25, 0.25], ["Ag", "4a", 0, 0, 0], ["Dy", "4b", 0.5, 0.5, 0.5], ["Cl", "24e", 0.2545, 0, 0]], "relaxed_in": "r²SCAN+rVV10", "starting_structure": "a guess, made by putting other elements into another crystal's structure, with its cell estimated from like compounds, by learned potentials and a fit to DFT's volumes"}, "ground_state": {"method": "r²SCAN+rVV10", "program": "our DFT code", "energy_above_hull_meV_per_atom": 0, "magnetic_order_without_4f_moments": "none"}, "run_times": {"this_property": ["Our DFT code, r²SCAN+rVV10 single point with Bader charges (10 atoms, 5×5×5 k-mesh): 17 s on 4 vCPUs (Intel Xeon)."]}}